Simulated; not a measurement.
{"reaction": "MoO2(acac)2 + BCl3 → MoO2(acac)Cl + BCl2OC(CH3)(CHC(CH3)(O))", "what": "Exchange of ligands in the gas: acac on Mo changes places with Cl on the B of BCl3.", "abbreviations": {"acac": "acetylacetonate, C5H7O2"}, "about": "One reaction of two uncharged molecules in the gas. The first is a precursor for atomic layer or chemical vapour deposition, a fragment of one or the product of its earlier exchanges, and the other a co-reactant, etchant, by-product or radical that it may meet. Such reactions run where doses overlap, and are only analogues of those on a surface. The reaction was listed by rule, so the same pair may react faster in another way, and its molecules may never have been made. Each is taken as a monomer, though some, such as BH3 and many of Al's, dimerise. Formulas show which atoms are joined, and no multiple bonds.", "method": {"program": "PySCF 2.15.1, in Gaussian basis sets with density fitting. Elements beyond Kr have scalar-relativistic core potentials, and lighter ones no relativity.", "search": "The learned potential OrbMol-v2 searched each molecule's shapes, conformers and spins. It sought the path from random guesses with the bonds half made, and by drawing the free molecules together, and followed each saddle down on both sides. Isomers of one complex are taken to interconvert freely.", "structures": "The lowest few forms of each molecule and the lowest path's saddles were relaxed in ωB97X-D3(BJ), in def2-TZVP with def2-SVP on C and H. So were that path's intermediates, and the reactants' complex and the deepest one where the potential binds them by over 34 kJ/mol, in one whole spin. That functional also gave the harmonic vibrations (by finite differences), the dipoles, the Mayer bond orders and the Hirshfeld charges, whose free atoms are spherical, spin-restricted Hartree–Fock ones. A structure that is marked as repeated is ωB97X-V's instead, as are its vibrations.", "energies": "Single points on those structures in def2-TZVPD, with no counterpoise correction. ωB97M-V is the main method, and each molecule has the spin that is lowest in it. Open shells are unrestricted, and so is a singlet saddle, pair's complex or molecule with a partly filled d shell, where ωB97X-D3(BJ) finds that lower. Those states were tested for stability only in that functional, from which the others start. The d⁰ molecules of Cr, Ru and Os were tested too, unless a doubt says otherwise, but are taken as open shells only where all four functionals prefer that by 8 kJ/mol or more, since exact exchange favours it. Other singlet molecules are restricted and untested. r²SCAN has no exact exchange, and usually puts barriers too low. Spin–orbit coupling is left out, but for the levels of free O, OH and halogen atoms, which are from separate first-order PBE0 runs in our DFT code.", "thermal_terms": "Ideal gases at 1 bar, of rigid rotors with unscaled harmonic vibrations, each in one conformer. The entropy of modes under about 100 cm⁻¹ is damped by Grimme's formula. All the methods share these terms.", "rates": "Transition-state theory from the free reactants over each saddle, with Eckart's tunnelling. That is in series with their meeting, as hard spheres 5 Å across, and with the products' parting, by detailed balance with such a meeting (or for a single product, with its falling apart at kT/h). They're forward rates, in the limit of high pressure, with any complex in a steady state. An error of 10 kJ/mol changes one eightfold at 300 °C. The shared entropies' error can be tenfold too, and isn't in the spread."}, "known_errors": ["Against measurements on small molecules, ωB97M-V missed three of our five marks. Its reaction enthalpies are off by 7 kJ/mol on average (8%) in 27 cases with no transition metal, which passed, and by 20 (24%) in 14 with one, which missed. Its 16 rates of abstraction are off threefold on average, which passed. Its 12 other rates are off twentyfold, and their changes between like cases by 106%, which missed. The worst are its only two of transition metals: Ti(NMe2)4 with NH3 is ten million times too slow, for no known reason, and Fe(CO)4 with H2, which changes spin, 20,000 times too fast. Its 20 activation energies are off by 7 kJ/mol (42%), which missed. In that order CCSD(T), which lacks that Ti case, is off by 6%, 16%, elevenfold, eightfold and 21%. Four more cases have no calculated rate. Nearly all the rates are of silanes and germanes, and none is of Mo, W, Ru, Rh or Ir, nor of an exchange between centres, a silylation, an addition to an oxo or a transfer of O.", "In 47 random cases with a rate, most of them small, a separate search from other random starts gave one over ten times higher in 1 (2%), by 300,000 times, and over ten times lower in 2.", "DFT refines only the potential's lowest saddle for a stage, unless that fails. "], "molecules": {"MoO2(acac)2": {"spin": "singlet", "reacting_bonds": ["Mo–O 2.00 Å, order 0.58; summed over that group's 2 donor atoms, 0.95"], "charges_e": ["Mo +0.93"], "dipole_D": 7.13, "symmetry_number": 2}, "BCl3": {"spin": "singlet", "reacting_bonds": ["B–Cl 1.74 Å, order 1.33"], "charges_e": ["B +0.16"], "dipole_D": 0.0, "symmetry_number": 6}, "MoO2(acac)Cl": {"spin": "singlet", "reacting_bonds": ["Mo–Cl 2.30 Å, order 0.99"], "charges_e": ["Mo +0.92"], "dipole_D": 7.76, "symmetry_number": 1}, "BCl2OC(CH3)(CHC(CH3)(O))": {"spin": "singlet", "reacting_bonds": ["B–O 1.50 Å, order 0.91; summed over that group's 2 donor atoms, 1.82"], "charges_e": ["B +0.14"], "dipole_D": 7.62, "symmetry_number": 1}}, "reaction_enthalpy_at_298_K_kJ_mol": {"ωB97M-V": -80.8, "PW6B95-D3(BJ)": -81.7, "PBE0-D3(BJ)": -87.2, "r²SCAN-D4": -77.3, "range": "9.9 kJ/mol, 12% of their mean size", "signs": "agree"}, "of_which_zero_point_kJ_mol": 4.1, "reaction_entropy_at_298_K_J_mol_K": 16.4, "ωB97M-V_reaction_free_energy_at_1_bar_kJ_mol": {"100 °C": -87.0, "200 °C": -88.7, "300 °C": -90.3, "400 °C": -91.9}, "paths": [{"whole_spin": "singlet", "tries": 224, "path": "The lowest found. A lower one may exist.", "stages": [{"saddle_between": "an intermediate with both the old and the new bonds and the products' complex, by descents in DFT", "imaginary_mode_cm-1": "49i", "enthalpy_over_the_free_reactants_at_298_K_kJ_mol": {"ωB97M-V": 18.8, "PW6B95-D3(BJ)": 23.8, "PBE0-D3(BJ)": 25.2, "r²SCAN-D4": 30.5, "range": "11.7 kJ/mol, 48% of their mean size", "signs": "agree"}, "of_which_zero_point_kJ_mol": 3.8, "entropy_at_298_K_J_mol_K": -185.7, "parting": ["Mo–O 2.15 Å, order 0.31", "B–Cl 2.71 Å, order 0.22"], "forming": ["Mo–Cl 2.46 Å, order 0.77", "B–O 1.37 Å, order 1.26"], "charge_on_the_first_reactants_atoms_e": 0.26, "structure_Å": "Mo 0.00 0.00 0.00; C -0.89 -4.04 -1.14; H -0.78 -4.36 -0.09; H -0.51 -4.82 -1.81; H -1.97 -3.89 -1.33; C -0.17 -2.73 -1.32; O -0.65 -1.78 -0.57; C 0.88 -2.60 -2.19; H 1.20 -3.48 -2.76; C 1.53 -1.35 -2.44; C 2.64 -1.29 -3.46; H 2.49 -0.41 -4.11; H 3.59 -1.15 -2.92; H 2.70 -2.19 -4.08; O 1.23 -0.29 -1.85; C 1.65 3.94 1.17; H 1.12 4.75 0.65; H 1.10 3.68 2.09; H 2.66 4.31 1.41; C 1.73 2.75 0.27; O 1.14 1.72 0.59; C 2.48 2.92 -0.98; H 2.39 3.91 -1.44; C 3.33 2.06 -1.58; C 4.02 2.38 -2.87; H 3.80 1.59 -3.60; H 5.12 2.39 -2.71; H 3.71 3.35 -3.27; O 3.70 0.85 -1.12; O -0.86 1.08 -0.94; O -0.85 -0.05 1.43; Cl 4.36 1.54 1.45; B 4.23 0.44 0.08; Cl 2.07 -0.99 0.89; Cl 5.23 -1.00 0.03"}], "lowest_complexes_found": [{"what": "the products' complex", "enthalpy_over_the_free_reactants_at_298_K_kJ_mol": {"ωB97M-V": -146.5, "PW6B95-D3(BJ)": -146.7, "PBE0-D3(BJ)": -146.0, "r²SCAN-D4": -134.7, "range": "12.0 kJ/mol, 8% of their mean size", "signs": "agree"}, "entropy_at_298_K_J_mol_K": -187.2, "parting": ["Mo–O 4.31 Å, order 0.00", "B–Cl 5.91 Å, order 0.00"], "forming": ["Mo–Cl 2.31 Å, order 0.97", "B–O 1.49 Å, order 0.92; summed over that group's 2 donor atoms, 1.83"], "charge_on_the_first_reactants_atoms_e": 0.45}]}], "rates": {"°C": [100, 200, 300, 400], "log10_rate_constant_cm3_per_molecule_and_s": {"ωB97M-V": [-18.8, -18.1, -17.7, -17.3], "PW6B95-D3(BJ)": [-19.5, -18.7, -18.1, -17.7], "PBE0-D3(BJ)": [-19.7, -18.8, -18.3, -17.8], "r²SCAN-D4": [-20.5, -19.4, -18.7, -18.2], "range": [1.7, 1.3, 1.0, 0.9]}, "ωB97M-V_log10_chance_per_collision": [-9.2, -8.6, -8.1, -7.8], "ωB97M-V_limited_at_300_°C_by": "a saddle", "ωB97M-V_tunnelling_factor_at_the_highest_saddle": [1.0, 1.0, 1.0, 1.0]}, "doubts": ["Some of these results are doubtful; see the notes after them."], "notes_on_the_results": {"doubts": ["On the potential the singlet saddle's descent towards the products stops in a strained form, about 100 kJ/mol over them. The way between the two wasn't sought, so the barrier may be higher.", "In DFT the singlet path stops at an intermediate, and the rest of the way wasn't followed, so a higher saddle may have been missed."]}, "run_times": ["search over shapes, conformers and spins, with the learned potential OrbMol-v2 (31 atoms): 189 s on 16 vCPUs (AMD EPYC).", "ωB97X-D3(BJ) relaxations and vibrations, and single points in four functionals, in PySCF (31 atoms): 3,719 s on 32 vCPUs (AMD EPYC).", "search over shapes, conformers and spins, with the learned potential OrbMol-v2, 3 runs (4 to 18 atoms): 11 to 75 s each on 4 vCPUs (AMD EPYC, Intel Xeon).", "ωB97X-D3(BJ) relaxations and vibrations, and single points in four functionals, in PySCF (4 atoms): 66 s on 4 vCPUs (AMD EPYC).", "ωB97X-D3(BJ) relaxations and vibrations, and single points in four functionals, in PySCF (18 atoms): 1,301 s on 16 vCPUs (AMD EPYC).", "ωB97X-D3(BJ) relaxations and vibrations, and single points in four functionals, in PySCF (17 atoms): 1,466 s on 8 vCPUs (AMD EPYC).", "search for a reaction's path, with the learned potential OrbMol-v2, 2 runs (35 atoms): 1,515 to 3,463 s each on 16 vCPUs (AMD EPYC, Intel Xeon).", "ωB97X-D3(BJ) saddle search and vibrations, and single points in four functionals, in PySCF (35 atoms): 28,751 s on 32 vCPUs (AMD EPYC).", "ωB97X-D3(BJ) relaxation of a complex, its vibrations, and single points in four functionals, in PySCF, 2 runs (35 atoms): 9,504 to 14,512 s each on 32 vCPUs (AMD EPYC).", "ωB97X-V relaxation of a complex, its vibrations, and single points in four functionals, in PySCF (35 atoms): 22,074 s on 32 vCPUs (AMD EPYC)."]}